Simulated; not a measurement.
{"material": "Pm-3m YMg(111) on P-3m1 SrMg₂N₂(0001)", "family": "metals on semiconductors and insulators", "design": {"substrate": "SrMg2N2", "film": "YMg", "fit": 1}, "method": "One abrupt interface between two stoichiometric slabs in vacuum, at 0 K, with the film strained to the substrate. Indices are on the axes of each space group's standard setting. Each crystal was relaxed beforehand in r²SCAN+rVV10 in VASP. The learned potential PET-MAD ranked its faces and endings, and with D3 chose the arrangement, and but for magnetic metals and some other magnets set the film's thinning and inner displacements and each slab's far face, which DFT holds as they are. r²SCAN+rVV10 in our DFT code (PAW, 480 eV, dipole correction) relaxed up to 6 Å on each side of the interface, and the same atoms of each slab alone, for up to three pairs of endings. The values are those of the pair with the highest work of separation less the cost of its two cuts, which is the potential's less what the bare slabs gain in DFT. Band edges are those of the unstrained bulk crystals in HSE06, plus any spin–orbit shift from r²SCAN in VASP, lined up by the atoms' potentials in each slab's middle, and followed to the interface along any field there.", "check_against_measurements": {"summary": "The barriers were compared with published measurements on 249 pairs, whatever face was measured and with a pair's two barriers related by its measured gap, and were 0.45 eV off for electrons and 0.53 for holes (root mean square), with the largest misses on wide gaps. Their differences between two substrates under one metal beat predicting none, though for electrons only narrowly without the gaps of over 5 eV, but those between two metals on one substrate didn't: they were 0.44 eV off against 0.38, though 70% of those measured at 0.2 eV or more had the right sign. The works were compared with those of 62 pairs, mostly from liquid drops on ceramics or glass and then raised by 28% (the median by which the solid metals' calculated surface energies exceed their liquids' measured surface tensions), and were 0.76 J/m² too high on average, most of all on nitrides, SiC and diamond, and their differences were worse than predicting none (1.04 against 0.54 J/m²). The dipole is unchecked. Where two metals' barriers were calculated to differ by 0.65 eV or more, the measured difference was typically a third of that, so a ranking of metals is the calculation's, and may not hold in real contacts. The 25 electron barriers that were calculated at 0.6 eV or less, with 1.5 eV or more for holes, were 0.5 eV too low on average. About a fifth of the library was added after this comparison: most of its magnets, ordered alloys and semimetals, every crystal of over 24 atoms, and those with Pr, Nd or a noble gas. Eleven electron barriers with those metals, seven of them Cr's, were then 0.77 eV off, or 0.43 without Cr on BN, which was 2.2 eV too low. Three more were stopped unfinished.", "properties": {"electron barrier": {"bar": "missed, with an error in a change of substrate of 0.63 eV, against a bar of 0.40 and 1.31 for predicting no change", "least_change_taken_as_resolved": "0.65 eV"}, "hole barrier": {"bar": "missed, with an error in a change of substrate of 0.80 eV, against a bar of 0.40 and 1.71 for predicting no change", "least_change_taken_as_resolved": "0.8 eV"}}, "failed": {"a barrier's change between two metals on one substrate": "an error of 0.44 eV, against a bar of 0.40 and 0.38 for predicting no change", "work of separation": "an error in a change of 1.04 J/m², against a bar of 0.45 and 0.54 for predicting no change"}}, "known_limit": "Against measurements of liquid metals on crystals with a gap, this method's works of separation did worse than predicting no change. They are those of ideal, clean faces, and can be many times the measured ones, above all on diamond, SiC and nitrides.", "warnings": ["Nothing tests how far the two crystals would react in time, or whether this interface could be grown. Other faces, endings or oxygen contents can give very different values."], "caution": "Some of these results are doubtful; see the notes after them.", "substrate": {"formula": "SrMg2N2", "space_group": "P-3m1", "lattice_lengths_A": [3.603, 3.603, 6.334], "face": "(0001)", "cells_in_the_ending": 1, "outer_planes_before_relaxing": "Mg, N at 0.6 Å, Sr at 2.3 Å", "on_the_relaxed_bare_face": "each element's outermost atom lies at a depth of 0.0 Å for Mg, 0.6 Å for N and 2.3 Å for Sr", "hse06_gap_eV": 2.95, "r2scan_rvv10_gap_without_spin_orbit_coupling_eV": 2.42, "spin_orbit_coupling_included": true, "bare_ionisation_energy_eV": 3.93, "bare_electron_affinity_eV": 0.99}, "film": {"formula": "YMg", "space_group": "Pm-3m", "lattice_lengths_A": [3.802, 3.802, 3.802], "face": "(111)", "cells_in_the_ending": 1, "outer_planes_before_relaxing": "Y, Mg at 1.1 Å, Y at 2.2 Å", "on_the_relaxed_bare_face": "each element's outermost atom lies at a depth of 0.0 Å for Y and 1.0 Å for Mg", "note": "The lattice lengths are the unstrained crystal's, and the bare levels the strained film's.", "bare_work_function_eV": 2.8}, "fit": "4 cells of YMg(111) on 9 of SrMg₂N₂(0001), with [1-10] along [11-20], in 101.2 Å² and 183 atoms; the film is strained by +0.5% and +0.5% in the plane and +0.0% along its normal", "values": {"electron_barrier_eV": 1.04, "hole_barrier_eV": 1.91, "work_of_separation_J_per_m2": 1.6, "shortest_distance_across_A": 2.23, "interface_dipole_eV": 0.78}, "standard_errors": {}, "definitions": {"electron_barrier_eV": "The substrate's conduction edge less the Fermi level.", "hole_barrier_eV": "The Fermi level less the substrate's valence edge.", "work_of_separation_J_per_m2": "The energy to part the interface into two relaxed slabs, with the film still strained.", "shortest_distance_across_A": "The shortest distance between an atom of the substrate and one of the film.", "interface_dipole_eV": "How far joining raises the film's levels against the substrate's, from where a common vacuum level puts them."}, "search": ["the learned potential PET-MAD, with D3's dispersion, relaxed 32 placings of 2 pairs of endings, and has a work of separation of 1.70 J/m² for this one", "SrMg₂N₂ ends, before relaxing and in one cell of its face, in Mg, N at 0.6 Å, Sr at 2.3 Å", "YMg ends, before relaxing and in one cell of its face, in Y, Mg at 1.1 Å, Y at 2.2 Å"], "other_endings": ["in the same DFT with YMg ending in Mg, Y at 1.1 Å, Mg at 2.2 Å, which ranks 0.32 J/m² behind: electron barrier 0.36 eV, hole barrier 2.59 eV, dipole +2.13 eV and work of separation 1.28 J/m², with a bare work function of 3.48 eV for YMg and Mg–N nearest across (its joined cell's furthest atom, of Mg, moved 1.03 Å; less sure, for a field in a slab)"], "bonding": "shortest distance across 2.23 Å (Y–N, the film's atom first); contacts within 1.17 times their covalent radii and 0.7 Å of both atoms' shortest: Y–N 5.9 per nm² at 2.23–2.55 Å, Y–Mg 3.0 per nm² at 2.86–3.16 Å, Mg–Mg 4.0 per nm² at 3.08–3.16 Å", "structure": {"cell_A": [[10.808, 0.0, 0.0], [-5.404, 9.36, 0.0], [0.0, 0.0, 44.8]], "symbols": "Mg N Sr N Mg Mg N Sr N Mg Mg N Sr N Mg Mg N Sr N Mg Mg N Sr N Mg Mg N Sr N Mg Mg N Sr N Mg Mg N Sr N Mg Mg N Sr N Mg Mg N Sr N Mg Mg N Sr N Mg Mg N Sr N Mg Mg N Sr N Mg Mg N Sr N Mg Mg N Sr N Mg Mg N Sr N Mg Mg N Sr N Mg Mg N Sr N Mg Mg N Sr N Mg Mg N Sr N Mg Mg N Sr N Mg Mg N Sr N Mg Mg N Sr N Mg Mg N Sr N Mg Mg N Sr N Mg Mg N Sr N Mg Mg N Sr N Mg Mg Y Mg Y Mg Y Mg Y Mg Y Mg Y Mg Y Mg Y Mg Y Mg Y Mg Y Mg Y Mg Y Mg Y Mg Y Mg Y Mg Y Mg Y Mg Y Mg Y Mg Y Mg Y Mg Y Mg Y", "substrate_atoms": 135, "positions_from_the_learned_potential_A": [[1.8, 1.04, 6.81], [-0.0, 2.08, 7.39], [0.01, 0.01, 9.16], [1.8, 1.04, 10.95], [-0.0, 2.08, 11.5], [1.8, 1.04, 13.15], [-0.0, 2.08, 13.72], [0.0, 0.0, 15.49], [1.8, 1.04, 17.27], [-0.0, 2.08, 17.83], [1.79, 1.03, 19.44], [-0.02, 2.07, 19.99], [-5.38, 9.35, 21.77], [1.76, 1.09, 23.22], [0.22, 2.2, 24.1], [-0.0, 4.16, 6.81], [-1.8, 5.2, 7.39], [-1.79, 3.13, 9.16], [0.0, 4.16, 10.95], [-1.8, 5.2, 11.5], [-0.0, 4.16, 13.15], [-1.8, 5.2, 13.72], [-1.8, 3.12, 15.49], [-0.0, 4.16, 17.27], [-1.8, 5.2, 17.83], [-0.02, 4.16, 19.44], [-1.8, 5.21, 20.04], [-1.8, 3.14, 21.78], [0.02, 4.09, 23.22], [-1.41, 4.95, 24.4], [-1.8, 7.28, 6.81], [-3.6, 8.32, 7.39], [-3.59, 6.25, 9.16], [-1.8, 7.28, 10.95], [-3.6, 8.32, 11.5], [-1.8, 7.28, 13.15], [-3.6, 8.32, 13.72], [-3.6, 6.24, 15.49], [-1.8, 7.28, 17.27], [-3.6, 8.32, 17.83], [-1.79, 7.28, 19.46], [-3.59, 8.32, 20.04], [-3.54, 6.28, 21.76], [-2.08, 7.12, 23.91], [-3.62, 8.78, 24.39], [5.4, 1.04, 6.81], [3.6, 2.08, 7.39], [3.61, 0.01, 9.16], [5.41, 1.04, 10.95], [3.6, 2.08, 11.5], [5.4, 1.04, 13.15], [3.6, 2.08, 13.72], [3.6, 0.0, 15.49], [5.4, 1.04, 17.27], [3.6, 2.08, 17.83], [5.42, 1.07, 19.51], [3.61, 2.06, 20.03], [3.56, 0.03, 21.73], [5.24, 1.06, 24.07], [3.27, 2.09, 24.1], [3.6, 4.16, 6.81], [1.8, 5.2, 7.39], [1.81, 3.13, 9.16], [3.6, 4.16, 10.95], [1.8, 5.2, 11.5], [3.6, 4.16, 13.15], [1.8, 5.2, 13.72], [1.8, 3.12, 15.49], [3.6, 4.16, 17.27], [1.8, 5.2, 17.83], [3.63, 4.18, 19.5], [1.79, 5.22, 20.03], [1.8, 3.12, 21.6], [3.44, 4.06, 23.41], [1.64, 4.9, 24.1], [1.8, 7.28, 6.81], [-0.0, 8.32, 7.39], [0.01, 6.25, 9.16], [1.8, 7.28, 10.95], [-0.0, 8.32, 11.5], [1.8, 7.28, 13.15], [-0.0, 8.32, 13.72], [-0.0, 6.24, 15.49], [1.8, 7.28, 17.27], [-0.0, 8.32, 17.83], [1.83, 7.28, 19.51], [0.02, 8.33, 20.13], [0.0, 6.19, 21.74], [1.73, 7.13, 24.06], [-0.3, 8.14, 24.41], [9.01, 1.04, 6.81], [7.21, 2.08, 7.39], [7.21, 0.01, 9.16], [9.01, 1.04, 10.95], [7.21, 2.08, 11.5], [9.01, 1.04, 13.15], [7.21, 2.08, 13.72], [7.21, 0.0, 15.49], [9.01, 1.04, 17.27], [7.21, 2.08, 17.83], [8.99, 1.03, 19.49], [7.2, 2.06, 20.12], [1.78, 9.35, 21.9], [9.12, 1.11, 24.16], [7.26, 2.35, 24.44], [7.2, 4.16, 6.81], [5.4, 5.2, 7.39], [5.41, 3.13, 9.16], [7.21, 4.16, 10.95], [5.4, 5.2, 11.5], [7.21, 4.16, 13.15], [5.4, 5.2, 13.72], [5.4, 3.12, 15.49], [7.21, 4.16, 17.27], [5.4, 5.2, 17.83], [7.18, 4.14, 19.5], [5.41, 5.2, 20.1], [5.42, 3.24, 22.01], [7.37, 4.24, 23.56], [4.15, 4.48, 25.28], [5.4, 7.28, 6.81], [3.6, 8.32, 7.39], [3.61, 6.25, 9.16], [5.41, 7.28, 10.95], [3.6, 8.32, 11.5], [5.4, 7.28, 13.15], [3.6, 8.32, 13.72], [3.6, 6.24, 15.49], [5.4, 7.28, 17.27], [3.6, 8.32, 17.83], [5.38, 7.27, 19.5], [3.58, 8.33, 20.12], [3.71, 6.19, 22.01], [5.56, 7.37, 23.56], [3.88, 8.24, 24.45], [-0.97, 4.64, 37.99], [7.14, 3.07, 36.95], [7.14, 6.2, 36.21], [-0.97, 4.64, 34.96], [7.14, 3.08, 33.78], [7.13, 6.2, 32.78], [-0.97, 4.64, 31.68], [7.14, 3.14, 30.54], [7.14, 6.2, 29.07], [-0.8, 4.53, 28.29], [7.1, 3.39, 27.35], [6.8, 6.0, 24.85], [4.43, 4.64, 37.99], [1.73, 3.07, 36.95], [1.73, 6.2, 36.21], [4.43, 4.64, 34.96], [1.73, 3.08, 33.78], [1.73, 6.2, 32.78], [4.43, 4.64, 31.68], [1.72, 3.08, 30.54], [1.73, 6.2, 29.57], [4.3, 4.56, 28.45], [1.8, 3.12, 26.96], [1.76, 6.86, 26.29], [-3.67, 9.32, 37.99], [4.43, 7.75, 36.95], [9.84, 1.52, 36.21], [-3.67, 9.32, 34.96], [4.44, 7.76, 33.78], [9.84, 1.52, 32.78], [-3.67, 9.32, 31.68], [4.49, 7.74, 30.54], [9.84, 1.52, 29.61], [1.72, 0.16, 28.28], [4.67, 7.58, 27.35], [9.36, 1.25, 26.37], [1.73, 9.32, 37.99], [-0.97, 7.75, 36.95], [4.44, 1.52, 36.21], [1.73, 9.32, 34.96], [-0.97, 7.76, 33.78], [4.43, 1.52, 32.78], [1.73, 9.32, 31.68], [-1.04, 7.72, 30.49], [4.43, 1.52, 29.57], [1.74, 9.32, 28.58], [-1.29, 7.57, 27.25], [5.02, 1.21, 26.29]], "relaxed_positions_A": [[1.8, 1.04, 6.81], [-0.0, 2.08, 7.39], [0.01, 0.01, 9.16], [1.8, 1.04, 10.95], [0.0, 2.08, 11.5], [1.8, 1.04, 13.15], [0.0, 2.08, 13.72], [0.0, 0.0, 15.49], [1.8, 1.04, 17.27], [0.0, 2.08, 17.83], [1.79, 1.03, 19.46], [-0.02, 2.07, 19.99], [-5.38, 9.35, 21.79], [1.76, 1.09, 23.21], [0.22, 2.21, 24.1], [-0.0, 4.16, 6.81], [-1.8, 5.2, 7.39], [-1.79, 3.13, 9.16], [0.0, 4.16, 10.95], [-1.8, 5.2, 11.5], [0.0, 4.16, 13.15], [-1.8, 5.2, 13.72], [-1.8, 3.12, 15.49], [0.0, 4.16, 17.27], [-1.8, 5.2, 17.83], [-0.01, 4.16, 19.46], [-1.8, 5.21, 20.03], [-1.8, 3.15, 21.79], [0.02, 4.1, 23.21], [-1.4, 5.0, 24.38], [-1.8, 7.28, 6.81], [-3.6, 8.32, 7.39], [-3.59, 6.25, 9.16], [-1.8, 7.28, 10.95], [-3.6, 8.32, 11.5], [-1.8, 7.28, 13.15], [-3.6, 8.32, 13.72], [-3.6, 6.24, 15.49], [-1.8, 7.28, 17.27], [-3.6, 8.32, 17.83], [-1.79, 7.29, 19.47], [-3.6, 8.32, 20.03], [-3.54, 6.28, 21.75], [-2.04, 7.14, 23.75], [-3.57, 8.78, 24.4], [5.4, 1.04, 6.81], [3.6, 2.08, 7.39], [3.61, 0.01, 9.16], [5.41, 1.04, 10.95], [3.6, 2.08, 11.5], [5.4, 1.04, 13.15], [3.6, 2.08, 13.72], [3.6, 0.0, 15.49], [5.4, 1.04, 17.27], [3.6, 2.08, 17.83], [5.42, 1.06, 19.53], [3.61, 2.06, 20.02], [3.56, 0.01, 21.77], [5.24, 1.05, 24.02], [3.26, 2.09, 24.12], [3.6, 4.16, 6.81], [1.8, 5.2, 7.39], [1.81, 3.13, 9.16], [3.6, 4.16, 10.95], [1.8, 5.2, 11.5], [3.6, 4.16, 13.15], [1.8, 5.2, 13.72], [1.8, 3.12, 15.49], [3.6, 4.16, 17.27], [1.8, 5.2, 17.83], [3.63, 4.18, 19.5], [1.79, 5.22, 20.02], [1.8, 3.12, 21.61], [3.43, 4.06, 23.43], [1.64, 4.89, 24.11], [1.8, 7.28, 6.81], [-0.0, 8.32, 7.39], [0.01, 6.25, 9.16], [1.8, 7.28, 10.95], [0.0, 8.32, 11.5], [1.8, 7.28, 13.15], [0.0, 8.32, 13.72], [0.0, 6.24, 15.49], [1.8, 7.28, 17.27], [0.0, 8.32, 17.83], [1.83, 7.28, 19.53], [0.01, 8.33, 20.12], [-0.01, 6.2, 21.77], [1.72, 7.13, 24.02], [-0.32, 8.13, 24.38], [9.01, 1.04, 6.81], [7.21, 2.08, 7.39], [7.21, 0.01, 9.16], [9.01, 1.04, 10.95], [7.21, 2.08, 11.5], [9.01, 1.04, 13.15], [7.21, 2.08, 13.72], [7.21, 0.0, 15.49], [9.01, 1.04, 17.27], [7.21, 2.08, 17.83], [8.99, 1.03, 19.51], [7.21, 2.06, 20.12], [1.79, 9.35, 22.02], [9.12, 1.11, 24.12], [7.31, 2.41, 24.45], [7.2, 4.16, 6.81], [5.4, 5.2, 7.39], [5.41, 3.13, 9.16], [7.21, 4.16, 10.95], [5.4, 5.2, 11.5], [7.21, 4.16, 13.15], [5.4, 5.2, 13.72], [5.4, 3.12, 15.49], [7.21, 4.16, 17.27], [5.4, 5.2, 17.83], [7.18, 4.14, 19.51], [5.41, 5.2, 20.08], [5.41, 3.24, 22.04], [7.35, 4.25, 23.51], [4.12, 4.46, 25.32], [5.4, 7.28, 6.81], [3.6, 8.32, 7.39], [3.61, 6.25, 9.16], [5.41, 7.28, 10.95], [3.6, 8.32, 11.5], [5.4, 7.28, 13.15], [3.6, 8.32, 13.72], [3.6, 6.24, 15.49], [5.4, 7.28, 17.27], [3.6, 8.32, 17.83], [5.38, 7.27, 19.51], [3.59, 8.33, 20.12], [3.71, 6.19, 22.04], [5.55, 7.35, 23.5], [3.94, 8.24, 24.45], [-0.97, 4.66, 38.03], [7.13, 3.09, 36.99], [7.13, 6.21, 36.25], [-0.97, 4.66, 34.99], [7.14, 3.1, 33.82], [7.13, 6.22, 32.82], [-0.97, 4.66, 31.72], [7.14, 3.14, 30.58], [7.14, 6.21, 29.14], [-0.79, 4.54, 28.31], [7.1, 3.43, 27.36], [6.76, 5.99, 24.81], [4.43, 4.66, 38.03], [1.73, 3.09, 36.99], [1.73, 6.21, 36.25], [4.43, 4.66, 34.99], [1.73, 3.1, 33.82], [1.73, 6.22, 32.82], [4.43, 4.66, 31.72], [1.73, 3.09, 30.62], [1.74, 6.19, 29.57], [4.28, 4.55, 28.47], [1.8, 3.13, 27.0], [1.77, 6.95, 26.24], [-3.67, 9.34, 38.03], [4.43, 7.77, 36.99], [9.84, 1.53, 36.25], [-3.68, 9.34, 34.99], [4.43, 7.78, 33.82], [9.83, 1.54, 32.82], [-3.68, 9.34, 31.72], [4.48, 7.76, 30.57], [9.85, 1.54, 29.62], [1.73, 0.17, 28.32], [4.71, 7.57, 27.36], [9.31, 1.21, 26.35], [1.73, 9.34, 38.03], [-0.97, 7.77, 36.99], [4.43, 1.53, 36.25], [1.73, 9.34, 34.99], [-0.97, 7.78, 33.82], [4.43, 1.54, 32.82], [1.73, 9.34, 31.72], [-1.03, 7.74, 30.51], [4.44, 1.53, 29.57], [1.76, 9.31, 28.65], [-1.35, 7.56, 27.22], [5.12, 1.18, 26.25]], "largest_force_eV_per_A": 0.028}, "notes_on_the_results": {"warnings": ["The joined cell has rearranged, moving an atom of Mg in SrMg₂N₂ by 1.9 Å and an atom of Y in YMg by 1.5 Å, and another search could end elsewhere.", "The crystals have begun to react or mix, and the values include that. These atoms have lost at least half of their shortest bonds to their own crystal, and are bonded to the other: 1 Mg of SrMg₂N₂ (from N to Y)."]}, "run_times": ["structure search with the learned potential PET-MAD and D3 (183 atoms): 374 s on 16 vCPUs (AMD EPYC).", "r²SCAN+rVV10 potentials and edges of a bulk crystal in our DFT code (5 atoms): 6 s on 16 vCPUs (AMD EPYC).", "HSE06 band edges of a bulk crystal in our DFT code (5 atoms): 9 s on 16 vCPUs (Intel Xeon).", "r²SCAN+rVV10 relaxation of a slab in our DFT code, 4 runs (48 to 183 atoms): 57 to 840 s each on 16 vCPUs (AMD EPYC, Intel Xeon).", "r²SCAN+rVV10 single point of a slab in our DFT code, 5 runs (48 to 183 atoms): 48 to 696 s each on 16 vCPUs (AMD EPYC, Intel Xeon).", "r²SCAN+rVV10 relaxation of a slab in our DFT code (183 atoms): 1,277 s on 16 vCPUs (Intel Xeon)."]}